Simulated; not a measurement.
{"material": "F-43m GaAs(110) on R-3m KLaS₂(10-14)", "family": "junctions of semiconductors and insulators", "design": {"substrate": "KLaS2", "film": "GaAs", "fit": 1}, "method": "One abrupt interface between two stoichiometric slabs in vacuum, at 0 K, with the film strained to the substrate. Indices are on the axes of each space group's standard setting. Each crystal was relaxed beforehand in r²SCAN+rVV10 in VASP. The learned potential PET-MAD ranked its faces and endings, and with D3 chose the arrangement, and but for magnetic metals and some other magnets set the film's thinning and inner displacements and each slab's far face, which DFT holds as they are. r²SCAN+rVV10 in our DFT code (PAW, 480 eV, dipole correction) relaxed up to 6 Å on each side of the interface, and the same atoms of each slab alone, for up to three pairs of endings. The values are those of the pair with the highest work of separation less the cost of its two cuts, which is the potential's less what the bare slabs gain in DFT. Band edges are those of the unstrained bulk crystals in HSE06, plus any spin–orbit shift from r²SCAN in VASP, lined up by the atoms' potentials in each slab's middle, and followed to the interface along any field there.", "check_against_measurements": {"summary": "The valence offsets were compared with published measurements on 103 pairs, whatever face was measured, and the conduction offsets on 40, many of them derived from measured gaps. They were 0.91 and 0.93 eV off (root mean square). Half of the valence offsets were within 0.38 eV, but 19 missed by over 1 eV, and the worst by 3.9 eV. Sorted afterwards, those with a face that is said to be made neutral by a partly filled plane, or with a warning of a field, did no better than predicting no change, and those with a gap of over 6 eV were about 1.2 eV off. The work and the dipole are unchecked. About a fifth of the library was added after this comparison: most of its magnets, ordered alloys and semimetals, every crystal of over 24 atoms, and those with Pr, Nd or a noble gas.", "properties": {"valence offset": {"bar": "missed, with a mean error in a change of 0.92 eV, against a bar of 0.35 and 1.76 for predicting no change", "least_change_taken_as_resolved": "0.95 eV"}, "conduction offset": {"bar": "missed, with a mean error in a change of 0.70 eV, against a bar of 0.35 and 1.42 for predicting no change", "least_change_taken_as_resolved": "0.95 eV"}}}, "known_limit": "Our DFT code often warns that a k-mesh, which is shifted off Γ, lacks the crystal's symmetry. For 107 bulk crystals with that warning, the HSE06 gaps were within 0.1 eV of VASP's. Its effect on the slabs is untested.", "warnings": ["Nothing tests how far the two crystals would react in time, or whether this interface could be grown. Other faces, endings or oxygen contents can give very different values."], "substrate": {"formula": "KLaS2", "space_group": "R-3m", "lattice_lengths_A": [4.272, 4.272, 21.785], "face": "(10-14)", "cells_in_the_ending": 1, "outer_planes_before_relaxing": "KLaS, S at 0.3 Å", "on_the_relaxed_bare_face": "each element's outermost atom lies at a depth of 0.0 Å for S, 0.0 Å for K and 0.2 Å for La", "hse06_gap_eV": 3.45, "r2scan_rvv10_gap_without_spin_orbit_coupling_eV": 2.95, "spin_orbit_coupling_included": true, "bare_ionisation_energy_eV": 5.45, "bare_electron_affinity_eV": 2.01}, "film": {"formula": "GaAs", "space_group": "F-43m", "lattice_lengths_A": [5.65, 5.65, 5.65], "face": "(110)", "cells_in_the_ending": 1, "outer_planes_before_relaxing": "GaAs, GaAs at 2.0 Å", "on_the_relaxed_bare_face": "each element's outermost atom lies at a depth of 0.0 Å for As and 0.7 Å for Ga", "note": "The lattice lengths are the unstrained crystal's, and the bare levels the strained film's.", "hse06_gap_eV": 1.31, "r2scan_rvv10_gap_without_spin_orbit_coupling_eV": 1.02, "spin_orbit_coupling_included": true, "bare_ionisation_energy_eV": 5.16, "bare_electron_affinity_eV": 3.86}, "fit": "5 cells of GaAs(110) on 3 of KLaS₂(10-14), with [1-11] along [3-2-1-1], in 112.5 Å² and 192 atoms; the film is strained by +3.8% and −4.0% in the plane and −0.5% along its normal", "values": {"valence_offset_eV": 1.67, "conduction_offset_eV": -0.47, "work_of_separation_J_per_m2": 0.44, "shortest_distance_across_A": 2.38, "interface_dipole_eV": 1.38, "alignment": "straddling (type I), with the lower conduction edge in GaAs and the higher valence edge in GaAs"}, "standard_errors": {}, "definitions": {"valence_offset_eV": "The film's valence edge less the substrate's.", "conduction_offset_eV": "The film's conduction edge less the substrate's.", "work_of_separation_J_per_m2": "The energy to part the interface into two relaxed slabs, with the film still strained.", "shortest_distance_across_A": "The shortest distance between an atom of the substrate and one of the film.", "interface_dipole_eV": "How far joining raises the film's levels against the substrate's, from where a common vacuum level puts them."}, "search": ["the learned potential PET-MAD, with D3's dispersion, relaxed 32 placings, and has a work of separation of 0.39 J/m² for this one", "KLaS₂ ends, before relaxing and in one cell of its face, in KLaS, S at 0.3 Å", "GaAs ends, before relaxing and in one cell of its face, in GaAs, GaAs at 2.0 Å"], "other_endings": [], "bonding": "shortest distance across 2.38 Å (Ga–S, the film's atom first); contacts within 1.17 times their covalent radii and 0.7 Å of both atoms' shortest: Ga–S 1.8 per nm² at 2.38–2.44 Å, As–La 2.7 per nm² at 3.03–3.58 Å, As–K 3.6 per nm² at 3.33–3.59 Å, Ga–K 1.8 per nm² at 3.71–3.75 Å", "structure": {"cell_A": [[4.272, 8.779, 0.0], [-8.544, 8.779, 0.0], [0.0, 0.0, 53.76]], "symbols": "S K La S S K La S S K La S S K La S S K La S S K La S S K La S S K La S S K La S S K La S S K La S S K La S S K La S S K La S S K La S S K La S S K La S S K La S Ga As Ga As Ga As Ga As Ga As Ga As Ga As Ga As Ga As Ga As Ga As Ga As Ga As Ga As Ga As Ga As Ga As Ga As Ga As Ga As Ga As Ga As Ga As Ga As Ga As Ga As Ga As Ga As Ga As Ga As Ga As Ga As Ga As Ga As Ga As Ga As Ga As Ga As Ga As Ga As Ga As Ga As Ga As Ga As Ga As Ga As Ga As Ga As Ga As Ga As Ga As Ga As Ga As Ga As Ga As Ga As Ga As Ga As Ga As Ga As", "substrate_atoms": 72, "positions_from_the_learned_potential_A": [[-4.27, 9.65, 6.62], [-6.41, 7.2, 6.67], [-2.14, 11.47, 6.86], [-4.27, 13.49, 6.9], [-2.14, 11.66, 9.66], [-4.27, 9.24, 9.77], [-4.27, 13.66, 9.76], [-6.41, 6.84, 9.92], [-4.27, 13.75, 12.67], [-2.14, 11.32, 12.83], [-6.41, 6.93, 12.83], [-4.27, 8.9, 12.98], [-6.41, 7.05, 15.73], [-4.27, 13.4, 15.89], [-4.27, 9.01, 15.89], [-2.14, 10.98, 16.04], [-4.31, 9.11, 18.81], [-6.4, 6.7, 18.91], [-2.13, 11.06, 18.91], [-4.24, 13.06, 19.13], [-2.08, 11.14, 21.66], [-4.33, 8.92, 22.42], [-4.33, 13.04, 22.0], [-2.22, 14.69, 23.03], [0.0, 0.87, 6.62], [2.14, 7.2, 6.67], [-6.41, 11.47, 6.86], [-0.0, 4.71, 6.9], [-6.41, 11.66, 9.66], [-0.0, 0.46, 9.77], [-0.0, 4.88, 9.76], [2.13, 6.84, 9.92], [0.0, 4.97, 12.67], [-6.41, 11.32, 12.83], [2.14, 6.93, 12.83], [0.0, 0.12, 12.98], [2.14, 7.05, 15.73], [0.0, 4.62, 15.89], [0.0, 0.23, 15.89], [-6.41, 10.98, 16.04], [0.03, 0.32, 18.8], [2.15, 6.68, 18.87], [-6.42, 11.1, 18.95], [-0.04, 4.31, 19.11], [-6.5, 11.23, 21.81], [-4.23, 17.45, 22.08], [0.04, 4.48, 22.0], [2.19, 6.2, 21.86], [0.0, 9.65, 6.62], [-2.13, 7.2, 6.67], [-2.14, 2.69, 6.86], [-4.27, 4.71, 6.9], [-2.14, 2.88, 9.66], [-0.0, 9.24, 9.77], [-4.27, 4.88, 9.76], [-2.14, 6.84, 9.92], [-4.27, 4.97, 12.67], [-2.14, 2.54, 12.83], [-2.14, 6.93, 12.83], [0.0, 8.9, 12.98], [-2.14, 7.05, 15.73], [-4.27, 4.62, 15.89], [0.0, 9.01, 15.89], [-2.14, 2.2, 16.04], [0.02, 9.1, 18.79], [-2.17, 6.75, 19.02], [-2.12, 2.3, 18.96], [0.01, 13.09, 19.11], [-2.04, 2.42, 21.81], [0.08, 8.77, 22.12], [0.01, 13.02, 22.0], [-2.43, 6.46, 22.46], [-5.7, 7.83, 46.46], [-3.43, 7.6, 47.14], [-2.9, 6.45, 45.02], [-6.5, 9.51, 44.92], [-5.88, 8.18, 42.93], [-3.5, 7.72, 42.96], [-2.9, 6.43, 40.96], [-6.5, 9.49, 40.96], [-5.89, 8.19, 38.98], [-3.51, 7.74, 38.98], [-2.9, 6.43, 36.99], [-6.5, 9.49, 36.99], [-5.89, 8.19, 35.0], [-3.51, 7.74, 35.0], [-2.9, 6.43, 33.02], [-6.5, 9.49, 33.02], [-5.89, 8.19, 31.03], [-3.51, 7.74, 31.03], [-2.93, 6.49, 28.94], [-6.46, 9.46, 29.02], [-5.85, 8.18, 26.97], [-3.47, 7.68, 26.8], [-2.66, 6.09, 24.87], [-6.5, 9.45, 24.95], [0.28, 4.32, 46.46], [-5.99, 12.86, 47.14], [-5.46, 11.72, 45.02], [-0.52, 5.99, 44.92], [0.1, 4.67, 42.93], [-6.06, 12.99, 42.96], [-5.46, 11.7, 40.96], [-0.52, 5.98, 40.96], [0.09, 4.68, 38.98], [-6.07, 13.0, 38.98], [-5.46, 11.7, 36.99], [-0.52, 5.98, 36.99], [0.09, 4.68, 35.0], [-6.07, 13.0, 35.0], [-5.46, 11.7, 33.02], [-0.52, 5.98, 33.02], [0.09, 4.68, 31.03], [-6.07, 13.0, 31.03], [-5.42, 11.67, 29.1], [-0.55, 6.0, 29.08], [0.11, 4.7, 27.15], [-6.07, 13.06, 27.19], [-5.34, 11.41, 25.62], [-0.28, 5.77, 25.01], [-2.29, 9.58, 46.46], [-0.01, 9.35, 47.14], [0.52, 8.21, 45.02], [-3.09, 11.26, 44.92], [-2.46, 9.94, 42.93], [-0.08, 9.47, 42.96], [0.52, 8.19, 40.96], [-3.08, 11.25, 40.96], [-2.47, 9.94, 38.98], [-0.09, 9.49, 38.98], [0.52, 8.19, 36.99], [-3.08, 11.25, 36.99], [-2.47, 9.94, 35.0], [-0.09, 9.49, 35.0], [0.52, 8.19, 33.02], [-3.08, 11.25, 33.02], [-2.47, 9.94, 31.03], [-0.09, 9.49, 31.03], [0.51, 8.19, 29.07], [-3.06, 11.21, 29.02], [-2.57, 9.96, 26.92], [-0.17, 9.51, 27.08], [0.74, 7.83, 25.64], [-3.12, 11.24, 24.85], [-4.85, 14.85, 46.46], [-2.58, 14.62, 47.14], [-2.05, 13.48, 45.02], [2.89, 7.75, 44.92], [-5.03, 15.2, 42.93], [-2.65, 14.74, 42.96], [-2.04, 13.46, 40.96], [2.9, 7.74, 40.96], [-5.03, 15.21, 38.98], [-2.66, 14.76, 38.98], [-2.04, 13.46, 36.99], [2.9, 7.74, 36.99], [-5.03, 15.21, 35.0], [-2.66, 14.76, 35.0], [-2.04, 13.46, 33.02], [2.9, 7.74, 33.02], [-5.03, 15.21, 31.03], [-2.66, 14.76, 31.03], [-2.06, 13.45, 29.02], [2.89, 7.73, 29.06], [-4.99, 15.25, 27.05], [-2.63, 14.77, 27.03], [-1.99, 13.45, 25.05], [2.99, 7.68, 24.95], [1.13, 11.34, 46.46], [-0.87, 2.33, 47.14], [-0.34, 1.19, 45.02], [-3.94, 4.24, 44.92], [0.95, 11.69, 42.93], [-0.94, 2.45, 42.96], [-0.33, 1.17, 40.96], [-3.94, 4.22, 40.96], [0.95, 11.7, 38.98], [-0.95, 2.47, 38.98], [-0.33, 1.17, 36.99], [-3.94, 4.22, 36.99], [0.95, 11.7, 35.0], [-0.95, 2.47, 35.0], [-0.33, 1.17, 33.02], [-3.94, 4.22, 33.02], [0.95, 11.7, 31.03], [-0.95, 2.47, 31.03], [-0.3, 1.14, 29.1], [-3.95, 4.25, 29.05], [0.91, 11.71, 27.08], [-0.99, 2.53, 27.19], [-0.19, 0.88, 25.69], [0.36, 12.78, 24.99]], "relaxed_positions_A": [[-4.27, 9.65, 6.62], [-6.41, 7.2, 6.67], [-2.14, 11.47, 6.86], [-4.27, 13.49, 6.9], [-2.14, 11.66, 9.66], [-4.27, 9.24, 9.77], [-4.27, 13.66, 9.76], [-6.41, 6.84, 9.92], [-4.27, 13.75, 12.67], [-2.14, 11.32, 12.83], [-6.41, 6.93, 12.83], [-4.27, 8.9, 12.98], [-6.41, 7.05, 15.73], [-4.27, 13.4, 15.89], [-4.27, 9.01, 15.89], [-2.14, 10.98, 16.04], [-4.32, 9.12, 18.82], [-6.4, 6.7, 18.91], [-2.13, 11.06, 18.92], [-4.24, 13.06, 19.15], [-2.08, 11.15, 21.68], [-4.32, 8.92, 22.41], [-4.32, 13.05, 22.0], [-2.21, 14.71, 23.04], [0.0, 0.87, 6.62], [2.14, 7.2, 6.67], [-6.41, 11.47, 6.86], [-0.0, 4.71, 6.9], [-6.41, 11.66, 9.66], [-0.0, 0.46, 9.77], [-0.0, 4.88, 9.76], [2.13, 6.84, 9.92], [0.0, 4.97, 12.67], [-6.41, 11.32, 12.83], [2.14, 6.93, 12.83], [0.0, 0.12, 12.98], [2.14, 7.05, 15.73], [0.0, 4.62, 15.89], [0.0, 0.23, 15.89], [-6.41, 10.98, 16.04], [0.03, 0.33, 18.8], [2.14, 6.68, 18.87], [-6.42, 11.1, 18.95], [-0.04, 4.31, 19.13], [-6.5, 11.24, 21.84], [-4.24, 17.46, 22.08], [0.03, 4.47, 22.01], [2.18, 6.21, 21.88], [0.0, 9.65, 6.62], [-2.13, 7.2, 6.67], [-2.14, 2.69, 6.86], [-4.27, 4.71, 6.9], [-2.14, 2.88, 9.66], [-0.0, 9.24, 9.77], [-4.27, 4.88, 9.76], [-2.14, 6.84, 9.92], [-4.27, 4.97, 12.67], [-2.14, 2.54, 12.83], [-2.14, 6.93, 12.83], [0.0, 8.9, 12.98], [-2.14, 7.05, 15.73], [-4.27, 4.62, 15.89], [0.0, 9.01, 15.89], [-2.14, 2.2, 16.04], [0.02, 9.1, 18.79], [-2.17, 6.75, 19.02], [-2.13, 2.3, 18.97], [0.01, 13.08, 19.13], [-2.05, 2.43, 21.83], [0.07, 8.77, 22.12], [0.01, 13.03, 22.0], [-2.42, 6.47, 22.47], [-5.7, 7.83, 46.46], [-3.43, 7.6, 47.15], [-2.9, 6.46, 45.02], [-6.5, 9.51, 44.92], [-5.88, 8.18, 42.93], [-3.5, 7.72, 42.96], [-2.9, 6.44, 40.97], [-6.5, 9.49, 40.97], [-5.89, 8.19, 38.98], [-3.51, 7.74, 38.98], [-2.9, 6.44, 36.99], [-6.5, 9.49, 36.99], [-5.89, 8.19, 35.01], [-3.51, 7.74, 35.0], [-2.9, 6.44, 33.02], [-6.5, 9.49, 33.02], [-5.89, 8.19, 31.03], [-3.51, 7.74, 31.03], [-2.93, 6.49, 28.94], [-6.46, 9.46, 29.02], [-5.85, 8.17, 26.98], [-3.47, 7.68, 26.8], [-2.66, 6.09, 24.87], [-6.49, 9.43, 24.96], [0.28, 4.32, 46.46], [-5.99, 12.87, 47.15], [-5.46, 11.72, 45.02], [-0.52, 6.0, 44.92], [0.1, 4.67, 42.93], [-6.06, 12.99, 42.96], [-5.46, 11.7, 40.97], [-0.52, 5.98, 40.97], [0.09, 4.68, 38.98], [-6.07, 13.01, 38.98], [-5.46, 11.7, 36.99], [-0.52, 5.98, 36.99], [0.09, 4.68, 35.01], [-6.07, 13.01, 35.0], [-5.46, 11.7, 33.02], [-0.52, 5.98, 33.02], [0.09, 4.68, 31.03], [-6.07, 13.01, 31.03], [-5.42, 11.67, 29.1], [-0.56, 6.0, 29.08], [0.11, 4.69, 27.14], [-6.07, 13.06, 27.18], [-5.35, 11.4, 25.62], [-0.28, 5.76, 25.01], [-2.29, 9.59, 46.46], [-0.01, 9.36, 47.15], [0.52, 8.21, 45.02], [-3.09, 11.26, 44.92], [-2.46, 9.94, 42.93], [-0.08, 9.48, 42.96], [0.52, 8.19, 40.97], [-3.08, 11.25, 40.97], [-2.47, 9.95, 38.98], [-0.09, 9.49, 38.98], [0.52, 8.19, 36.99], [-3.08, 11.25, 36.99], [-2.47, 9.95, 35.01], [-0.09, 9.49, 35.0], [0.52, 8.19, 33.02], [-3.08, 11.25, 33.02], [-2.47, 9.95, 31.03], [-0.09, 9.49, 31.03], [0.51, 8.19, 29.07], [-3.06, 11.22, 29.02], [-2.58, 9.96, 26.92], [-0.17, 9.52, 27.08], [0.75, 7.82, 25.64], [-3.12, 11.25, 24.85], [-4.85, 14.85, 46.46], [-2.58, 14.62, 47.15], [-2.05, 13.48, 45.02], [2.89, 7.75, 44.92], [-5.03, 15.21, 42.93], [-2.65, 14.74, 42.96], [-2.04, 13.46, 40.97], [2.9, 7.74, 40.97], [-5.03, 15.21, 38.98], [-2.66, 14.76, 38.98], [-2.04, 13.46, 36.99], [2.9, 7.74, 36.99], [-5.03, 15.21, 35.01], [-2.66, 14.76, 35.0], [-2.04, 13.46, 33.02], [2.9, 7.74, 33.02], [-5.03, 15.21, 31.03], [-2.66, 14.76, 31.03], [-2.05, 13.45, 29.03], [2.89, 7.73, 29.05], [-4.98, 15.24, 27.06], [-2.63, 14.75, 27.03], [-1.98, 13.45, 25.05], [3.0, 7.65, 24.96], [1.13, 11.34, 46.46], [-0.87, 2.33, 47.15], [-0.34, 1.19, 45.02], [-3.94, 4.24, 44.92], [0.95, 11.69, 42.93], [-0.94, 2.45, 42.96], [-0.33, 1.17, 40.97], [-3.94, 4.23, 40.97], [0.95, 11.7, 38.98], [-0.95, 2.47, 38.98], [-0.33, 1.17, 36.99], [-3.94, 4.23, 36.99], [0.95, 11.7, 35.01], [-0.95, 2.47, 35.0], [-0.33, 1.17, 33.02], [-3.94, 4.23, 33.02], [0.95, 11.7, 31.03], [-0.95, 2.47, 31.03], [-0.3, 1.14, 29.1], [-3.94, 4.25, 29.05], [0.91, 11.71, 27.08], [-0.99, 2.53, 27.18], [-0.19, 0.87, 25.69], [0.36, 12.79, 25.0]], "largest_force_eV_per_A": 0.048}, "run_times": ["structure search with the learned potential PET-MAD and D3 (192 atoms): 331 s on 16 vCPUs (AMD EPYC).", "r²SCAN+rVV10 potentials and edges of a bulk crystal in our DFT code, 2 runs (2 to 4 atoms): 7 to 9 s each on 16 vCPUs (AMD EPYC, Intel Xeon).", "HSE06 band edges of a bulk crystal in our DFT code, 2 runs (2 to 4 atoms): 8 to 11 s each on 16 vCPUs (AMD EPYC, Intel Xeon).", "r²SCAN+rVV10 relaxation of a slab in our DFT code, 3 runs (72 to 192 atoms): 41 to 367 s each on 16 vCPUs (AMD EPYC).", "r²SCAN+rVV10 single point of a slab in our DFT code, 3 runs (72 to 192 atoms): 29 to 145 s each on 16 vCPUs (AMD EPYC)."]}